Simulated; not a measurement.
{"property": "local vibrational modes of a defect", "host": "wurtzite ZnO", "formula": "ZnO", "defect": "Ag on a site of Zn paired with Na on a site of Zn", "symbol": "Ag_Zn–Na_Zn", "charge": "-1", "space_group_of_the_host": "P6_3mc", "series": ["Local modes of Na on a site of Zn paired with another defect, in wurtzite ZnO", "Local modes of Ag_Zn–Na_Zn in wurtzite ZnO, by charge", "Local modes of Ag_Zn–Na_Zn(-1) across hosts"], "method": "Every value is calculated by DFT, and not measured, in the plane-wave PAW program VASP 6.6.1, and is in the meta-GGA r²SCAN unless it's under another method's name. The cell has 72 sites, on the lattice of r²SCAN in our DFT code, with one mean-value k-point, a cutoff of 500 eV and the PAW files Ag_sv_GW, Na_pv, O_GW_new and Zn_GW. Its charge has a uniform background, and its forces no correction for that. Each run began with a rough one in PBEsol, from neutral atoms, whose mismatch in charge can set off a BRMIX warning there. The form and spin that it starts from were the lowest at this charge in HSE06, in a search of many sites, shapes and spins in our DFT code, on an earlier build, in which this charge is stable for some Fermi levels. That leaves out states whose carrier spreads into the host's bands. Such a search misses a lower form in about 4% of cases. r²SCAN relaxed that start, and moved the light atom (Na#1) by ±0.02 Å along three axes. The other force constants began as the perfect supercell's in r²SCAN, with guessed springs for new bonds. Those that a local mode needs were then calculated, by further moves along it, until at least 95% of it lay along calculated moves. That analysis is by our own code. To compare methods, the screened hybrid HSE06 and the GGAs PBEsol and RPBE were each set to relax the defect in that cell, and to move one light atom there along its stiffest axis. All keep that one lattice. Each method's own would change its values. There is no dispersion term, spin–orbit coupling, temperature or zero-point expansion of the lattice.", "lab_check": "For modes of heavier atoms, r²SCAN passed a check against 45 measured lines in semiconductors, with none in an oxide. It found no mode for one. Its harmonic values of the rest were 2.0% off on average and 9% at worst, and its changes between defects in one host were 8% off, with the right sign in 269 of the 270 that were over 3%. HSE06 was about 2% off, and PBEsol and RPBE 3 to 4% too low. Over both H and heavier atoms, 45 isotope shifts were 4.6% off. Most of the measured lines were read in abstracts, reviews and tables, and no mode in a gap of the host's bands was among them.", "known_error": "In 95 defects in oxides, nitrides and other crystals with wide gaps, a cell of about twice this size changed local modes by 0.5% on average and 2.6% at most, but for one that relaxed otherwise. A 2×2×2 k-mesh changed those of about 120 defects by 0.2% on average and 3% at most. Harder PAW files at 950 eV changed 115 defects' modes by 0.5% on average and 7% at most. Moving every atom changed three defects' by at most 0.2%. A mode near a band's edge can count as local in one cell and not in another, and one can be missed if it's weakly localised, above all in a gap, or if it lies mostly on a displaced neighbour. Under 1,000 cm⁻¹ HSE06's values, which come from its forces, are now and then rough. ", "definitions": "A local mode here lies outside the perfect crystal's phonon bands (over 1% above their top, or in a gap and 2.5% clear of them), and has at least 30% of its kinetic energy on the light atoms and their neighbours. The defect's other atoms may have modes of their own, which are given apart, and only where they were calculated and lie over 2% above the bands. The point group is that of the atoms within about 3 Å of the defect, to 0.05 Å. Modes that it makes degenerate are given as one, at their mean, since the cell's shape and its k-points can split them, and can lower the point group too. Wavenumbers are harmonic unless they're called anharmonic, and are for each element's commonest isotope. Whether a mode shows in infrared absorption or Raman scattering isn't calculated. A light atom's force constants and own wavenumbers are with every other atom held, along its three principal axes, and aren't lines of a spectrum. Its quartiles are those of the wavenumbers among which its kinetic energy along that axis is shared once all atoms move. Inside the host's bands these are rough, since they rest mostly on the perfect crystal's force constants, and are no sharp lines. A small v is a vacancy.", "structure_in_r²SCAN": {"shape": "One Ag lies 0.35 Å from a 4-fold site of Zn, with 4 O at 2.05 to 2.30 Å. One Na lies on a 4-fold site of Zn, with 4 O at 2.18 to 2.23 Å. Those two atoms are 2.92 Å apart.", "point_group": "Cs", "atoms_Å": {"Na#1": "0.000 0.000 0.000", "O#2": "1.751 1.032 -0.781", "O#3": "-1.741 1.047 -0.785", "O#4": "0.001 0.024 2.178", "O#5": "0.004 -2.163 -0.532", "Ag#6": "0.007 -1.537 -2.489"}, "largest_force_left_eV/Å": 0.008}, "electrons_in_r²SCAN": {"net_spin_μB": 1, "moments_in_the_atoms'_spheres_μB": {"O#5": 0.2, "Ag#6": 0.32}, "least_gap_within_one_spin_at_the_k_point_eV": 0.49, "energies_of_other_net_spins_above_it_unrelaxed_eV": {"3 μB": 2.26}}, "top_of_the_host's_phonon_bands_in_r²SCAN": "584 cm⁻¹, from the force constants of a perfect cell of 140 sites. Those lack the long-range field of the longest longitudinal optical waves, which may lie higher, or in a gap. Without that field a gap among the optical bands can also close, and a mode in it then isn't listed.", "local_modes": "In r²SCAN none was found about Na#1, whose motion is shared among the host's own modes, or only weakly localised.", "light_atoms_in_r²SCAN": [{"atom": "Na#1", "neighbours_Å": {"O#2": 2.177, "O#4": 2.178, "O#3": 2.178, "O#5": 2.228}, "principal_axes": [{"axis": "0.04 0.23 -0.97", "force_constant_eV/Å²": 7.27, "own_wavenumber_cm⁻¹": 293, "quartiles_cm⁻¹": [210, 260, 380]}, {"axis": "-1.00 0.02 -0.04", "force_constant_eV/Å²": 6.62, "own_wavenumber_cm⁻¹": 280, "quartiles_cm⁻¹": [190, 250, 280]}, {"axis": "-0.02 -0.97 -0.23", "force_constant_eV/Å²": 6.05, "own_wavenumber_cm⁻¹": 267, "quartiles_cm⁻¹": [200, 250, 260]}]}], "own_wavenumber_of_Na#1_along_its_stiffest_axis": {"by_method_cm⁻¹": {"r²SCAN": 293, "HSE06": 290, "PBEsol": 280, "RPBE": 310}, "methods'_range_as_%_of_their_mean": 10.4}, "bonds_by_method_Å": {"mean from Na#1 to O#2, O#4, O#3 and O#5": {"r²SCAN": 2.19, "HSE06": 2.192, "PBEsol": 2.202, "RPBE": 2.174}}, "host_crystal": {"primitive_cell_Å": ["3.2354 0.0000 0.0000", "-1.6177 2.8020 0.0000", "0.0000 0.0000 5.2115"], "supercell_matrices": {"72 sites": [[-1, -3, -1], [1, 3, -1], [3, 0, -1]]}}, "run_times": ["r²SCAN relaxation, force constants and local modes, in VASP, in the small cell (72 atoms): 3,089 s on 16 vCPUs (Intel Xeon).", "HSE06 relaxation and displacements, in VASP, in the small cell (72 atoms): 11,234 s on 32 vCPUs (AMD EPYC).", "PBEsol relaxation and displacements, in VASP, in the small cell (72 atoms): 1,136 s on 16 vCPUs (AMD EPYC).", "RPBE relaxation and displacements, in VASP, in the small cell (72 atoms): 1,313 s on 16 vCPUs (AMD EPYC).", "r²SCAN single point at another spin, in VASP, in the small cell (72 atoms): 374 s on 16 vCPUs (AMD EPYC)."]}